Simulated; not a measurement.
{"formula": "AcNb6Cl18", "space_group": "R-3", "property": "effective masses", "method": {"name": "r²SCAN+rVV10 without spin–orbit coupling or phonons, as the bare bands' conductivity masses, averaged over each edge's carriers at 300 K", "program": "The DFT code and BoltzTraP2 26.3.1"}, "notes": ["A carrier's mass is the harmonic mean over directions.", "The distance to the next band is the least at one k-point, among the states within 0.1 eV of the edge.", "A density-of-states mass is that of one band with both spins which would hold as many carriers.", "The moments are held in their order, which a real crystal may have lost at 300 K. Another order, even of nearly the same energy, can halve or double a heavy mass.", "Coordinates of k are in the reciprocal axes of the conventional cell.", "The remaining notes are on the crystal's structure and ground state.", "r²SCAN+rVV10 can choose the wrong magnetic order, or give one to a crystal that really has none."], "caution": "Some of these results are doubtful; see the notes after them.", "values": {"electron_mass_mₑ": 39, "electron_masses_by_direction_mₑ": {"in the ab plane": 40, "along c": 37}, "electron_density_of_states_mass_mₑ": 11, "effective_density_of_conduction_states_at_300_K_per_cm3": 8.8e+20, "conduction_bottom_at": "zone-boundary point k = (0.5, 0, 0.5)", "distance_to_the_next_conduction_band_of_its_spin_eV": 0.92, "distance_to_the_conduction_bottom_of_the_other_spin_eV": 0.78, "hole_mass_mₑ": 21, "hole_density_of_states_mass_mₑ": 4.6, "effective_density_of_valence_states_at_300_K_per_cm3": 2.4e+20, "valence_top_at": "zone-boundary point k = (0, 0, 1.5)", "distance_to_the_next_valence_band_of_its_spin_eV": 1.03, "distance_to_the_valence_top_of_the_other_spin_eV": 1.03}, "structure": {"cell": {"a": 9.339, "c": 26.01}, "sites": [["Ac", "3a", 0, 0, 0], ["Nb", "18f", 0.0304, 0.1956, 0.5464], ["Cl", "18f", 0.0452, 0.2728, 0.9366], ["Cl", "18f", 0.0352, 0.2264, 0.3923], ["Cl", "18f", 0.0716, 0.2484, 0.1667]], "relaxed_in": "r²SCAN+rVV10", "starting_structure": "a guess, made by putting other elements into another crystal's structure, and relaxing or resizing it with learned potentials"}, "ground_state": {"method": "r²SCAN+rVV10", "program": "dft", "energy_above_hull_meV_per_atom": 29, "magnetic_order": "ferromagnetic", "kind_of_order_is_decided_in_this_method": false}, "notes_on_the_results": {"notes": ["The gap of these bands, 0.25 eV, is well under HSE06's, 0.67, so their edges may be other states than the real ones, or have other shapes.", "The remaining notes are on the crystal's structure and ground state.", "In r²SCAN+rVV10, a gap as narrow as this crystal's is often half the real one, or less."], "on_the_method": {"known_error": "We have no test on magnets or on bands as narrow as its electrons' and holes', whose masses depend strongly on the functional, and whose real carriers often hop as small polarons."}}, "run_times": {"this_property": ["r²SCAN+rVV10 single point with band energies, 5 runs (25 atoms, 4×4×4 k-mesh, spin-polarised): from 1.9 min (bands at 43 k-points) to 11 min (bands at 320 k-points) on 16 vCPUs, summing to 20 min.", "BoltzTraP2, band interpolation and Boltzmann transport (25 atoms, 2 bands, 21 irreducible k-points): 3 s on 4 vCPUs (AMD EPYC).", "Together these used 5.3 vCPU-hours."]}}